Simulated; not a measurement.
{"series": "Wet etching by F⁻, with no further water molecules: M(OH)₃–OM(OH)₃", "what_changes": "the element M", "about": "These values are gathered from the members' own records, and the series may have further members that aren't given here. A pair of members is compared in the methods that have both. The methods disagree on it if two put it in opposite orders, each by more than any stated margin, and it's otherwise too close to tell if one is within that margin. Signs are counted likewise. A percentage is null where the mean size is within the margin. Agreement between methods doesn't show that they're right.", "quantities": [{"quantity": "the free-energy barrier at 25 °C, in kJ/mol, as the largest rise from the separate reactants, their complex or an intermediate", "methods_and_checks": ["Each cluster is a free molecule, whose name gives the bond that breaks after a dash, or as atoms 1 and 2 of its SMILES, and one step's rate isn't a film's etch rate. The functionals' values are def2-TZVPD single points by PySCF 2.15.1, in SMD water unless another continuum is named, on B3LYP-D4's structures, which a learned potential proposed, and with B3LYP-D4's vibrations. Any CCSD(T) is Psi4 1.11's DLPNO, with MP2's correction to the basis limit and ωB97M-V's solvation. The separate reactants are the cluster alone, and the etchant with its waters, each at 1 mol/L but for water, which is pure. Every method's barrier is along the path whose top is the lowest found by ωB97M-V, though it may start from a minimum beside that path, and every method's highest free energy is on that same path, which needn't be the lowest by the other methods. These calculations missed their check against measurements. ωB97M-V's barriers are 13 kJ/mol (17%) off on average for molecules in water, and order 49 of 53 clearly different pairs rightly, but its differences are about as far off as the measured ones are large. Against films' etch rates it's 27 kJ/mol (30%) off for Si, Ge and their compounds, and 44 (54%) too low for metals' oxides. It orders only 24 of 35 clear pairs of films rightly, and wrongly makes nitride faster than silica in dilute HF, and Ge slower than Si in H₂O₂.", "The continuum alone hydrates a small ion too weakly, so with few waters the separate reactants lie too high, by tens of kJ/mol where there are none, and the levels above them are too low. The barrier can still be much higher, with so little water to carry a proton or hydrate the group that leaves.", {"for": ["Sn(OH)₃–OSn(OH)₃", "Ti(OH)₃–OTi(OH)₃", "Zr(OH)₃–OZr(OH)₃", "Hf(OH)₃–OHf(OH)₃"], "about": "A metal starts with at most four neighbours here, fewer than it has in many solids, and so may react far more easily than its film. Its levels include its uptake of water, which is taken to be fast, so they aren't like for like with a nonmetal's. It can take up only the case's own few waters, which it shares with any second metal, so it may still have too few."}], "members": [{"member": "Si(OH)₃–OSi(OH)₃", "note": "Associative.", "ωB97M-V": 39.7, "PBE0-D3(BJ)": 47.8, "r²SCAN-D4": 44.5, "LC-ωPBE-D3(BJ)": 48.8, "CCSD(T)": 38.2, "ωB97M-V in C-PCM": 41.8}, {"member": "Ge(OH)₃–OGe(OH)₃", "note": "Associative. Its record lists a doubt.", "ωB97M-V": 62.7, "PBE0-D3(BJ)": 54.6, "r²SCAN-D4": 58.6, "LC-ωPBE-D3(BJ)": 62.2, "ωB97M-V in C-PCM": 63.3}, {"member": "Sn(OH)₃–OSn(OH)₃", "note": "Binding first.", "ωB97M-V": 111.1, "PBE0-D3(BJ)": 101.2, "r²SCAN-D4": 104.6, "LC-ωPBE-D3(BJ)": 111.7, "ωB97M-V in C-PCM": 119.2}, {"member": "Ti(OH)₃–OTi(OH)₃", "note": "Binding first.", "ωB97M-V": 45.0, "PBE0-D3(BJ)": 51.7, "r²SCAN-D4": 46.5, "LC-ωPBE-D3(BJ)": 47.2, "ωB97M-V in C-PCM": 47.7}, {"member": "Zr(OH)₃–OZr(OH)₃", "note": "Binding first.", "ωB97M-V": 96.4, "PBE0-D3(BJ)": 85.8, "r²SCAN-D4": 86.8, "LC-ωPBE-D3(BJ)": 96.0, "ωB97M-V in C-PCM": 122.8}, {"member": "Hf(OH)₃–OHf(OH)₃", "note": "Binding first.", "ωB97M-V": 113.6, "PBE0-D3(BJ)": 100.7, "r²SCAN-D4": 98.3, "LC-ωPBE-D3(BJ)": 109.7, "ωB97M-V in C-PCM": 135.0}], "agreement": {"margin": 4.0, "all methods": {"on_each_member's_sign": {"agree": 6, "disagree": 0}, "on_each_pair's_order": {"agree": 11, "disagree": 1, "too_close_to_tell": 3}}, "PBE0-D3(BJ) against ωB97M-V": {"on_each_member's_sign": {"agree": 6, "disagree": 0}, "on_each_pair's_order": {"agree": 12, "disagree": 0, "too_close_to_tell": 3}, "mean_difference": -4.45, "mean_absolute_difference_as_percent_of_the_mean_size": 12.0, "mean_absolute_difference_in_changes_between_members_as_percent_of_their_mean_size": 26.4}, "r²SCAN-D4 against ωB97M-V": {"on_each_member's_sign": {"agree": 6, "disagree": 0}, "on_each_pair's_order": {"agree": 13, "disagree": 0, "too_close_to_tell": 2}, "mean_difference": -4.87, "mean_absolute_difference_as_percent_of_the_mean_size": 8.9, "mean_absolute_difference_in_changes_between_members_as_percent_of_their_mean_size": 22.6}, "LC-ωPBE-D3(BJ) against ωB97M-V": {"on_each_member's_sign": {"agree": 6, "disagree": 0}, "on_each_pair's_order": {"agree": 13, "disagree": 0, "too_close_to_tell": 2}, "mean_difference": 1.18, "mean_absolute_difference_as_percent_of_the_mean_size": 3.6, "mean_absolute_difference_in_changes_between_members_as_percent_of_their_mean_size": 12.3}, "ωB97M-V in C-PCM against ωB97M-V": {"on_each_member's_sign": {"agree": 6, "disagree": 0}, "on_each_pair's_order": {"agree": 13, "disagree": 0, "too_close_to_tell": 2}, "mean_difference": 10.2, "mean_absolute_difference_as_percent_of_the_mean_size": 13.1, "mean_absolute_difference_in_changes_between_members_as_percent_of_their_mean_size": 32.0}}}, {"quantity": "the path's highest free energy above the separate reactants at 25 °C, in kJ/mol", "methods_and_checks": ["Each cluster is a free molecule, whose name gives the bond that breaks after a dash, or as atoms 1 and 2 of its SMILES, and one step's rate isn't a film's etch rate. The functionals' values are def2-TZVPD single points by PySCF 2.15.1, in SMD water unless another continuum is named, on B3LYP-D4's structures, which a learned potential proposed, and with B3LYP-D4's vibrations. Any CCSD(T) is Psi4 1.11's DLPNO, with MP2's correction to the basis limit and ωB97M-V's solvation. The separate reactants are the cluster alone, and the etchant with its waters, each at 1 mol/L but for water, which is pure. Every method's barrier is along the path whose top is the lowest found by ωB97M-V, though it may start from a minimum beside that path, and every method's highest free energy is on that same path, which needn't be the lowest by the other methods. These calculations missed their check against measurements. ωB97M-V's barriers are 13 kJ/mol (17%) off on average for molecules in water, and order 49 of 53 clearly different pairs rightly, but its differences are about as far off as the measured ones are large. Against films' etch rates it's 27 kJ/mol (30%) off for Si, Ge and their compounds, and 44 (54%) too low for metals' oxides. It orders only 24 of 35 clear pairs of films rightly, and wrongly makes nitride faster than silica in dilute HF, and Ge slower than Si in H₂O₂.", "The continuum alone hydrates a small ion too weakly, so with few waters the separate reactants lie too high, by tens of kJ/mol where there are none, and the levels above them are too low. The barrier can still be much higher, with so little water to carry a proton or hydrate the group that leaves.", {"for": ["Sn(OH)₃–OSn(OH)₃", "Ti(OH)₃–OTi(OH)₃", "Zr(OH)₃–OZr(OH)₃", "Hf(OH)₃–OHf(OH)₃"], "about": "A metal starts with at most four neighbours here, fewer than it has in many solids, and so may react far more easily than its film. Its levels include its uptake of water, which is taken to be fast, so they aren't like for like with a nonmetal's. It can take up only the case's own few waters, which it shares with any second metal, so it may still have too few."}], "members": [{"member": "Si(OH)₃–OSi(OH)₃", "ωB97M-V": -24.7, "PBE0-D3(BJ)": -23.4, "r²SCAN-D4": -33.7, "LC-ωPBE-D3(BJ)": -12.5, "CCSD(T)": -29.5, "ωB97M-V in C-PCM": -22.3}, {"member": "Ge(OH)₃–OGe(OH)₃", "ωB97M-V": -17.2, "PBE0-D3(BJ)": -20.1, "r²SCAN-D4": -32.4, "LC-ωPBE-D3(BJ)": -7.5, "ωB97M-V in C-PCM": -22.6}, {"member": "Sn(OH)₃–OSn(OH)₃", "ωB97M-V": -5.5, "PBE0-D3(BJ)": -10.1, "r²SCAN-D4": -23.8, "LC-ωPBE-D3(BJ)": 2.3, "ωB97M-V in C-PCM": -11.2}, {"member": "Ti(OH)₃–OTi(OH)₃", "ωB97M-V": -44.4, "PBE0-D3(BJ)": -41.9, "r²SCAN-D4": -53.7, "LC-ωPBE-D3(BJ)": -40.2, "ωB97M-V in C-PCM": -47.5}, {"member": "Zr(OH)₃–OZr(OH)₃", "ωB97M-V": -3.5, "PBE0-D3(BJ)": -7.8, "r²SCAN-D4": -20.3, "LC-ωPBE-D3(BJ)": 3.2, "ωB97M-V in C-PCM": -0.1}, {"member": "Hf(OH)₃–OHf(OH)₃", "ωB97M-V": 5.8, "PBE0-D3(BJ)": -0.5, "r²SCAN-D4": -16.2, "LC-ωPBE-D3(BJ)": 9.1, "ωB97M-V in C-PCM": 1.6}], "agreement": {"margin": 4.0, "all methods": {"on_each_member's_sign": {"agree": 3, "disagree": 1, "too_close_to_tell": 2}, "on_each_pair's_order": {"agree": 12, "disagree": 0, "too_close_to_tell": 3}}, "PBE0-D3(BJ) against ωB97M-V": {"on_each_member's_sign": {"agree": 4, "disagree": 0, "too_close_to_tell": 2}, "on_each_pair's_order": {"agree": 13, "disagree": 0, "too_close_to_tell": 2}, "mean_difference": -2.38, "mean_absolute_difference_as_percent_of_the_mean_size": 21.7, "mean_absolute_difference_in_changes_between_members_as_percent_of_their_mean_size": 19.3}, "r²SCAN-D4 against ωB97M-V": {"on_each_member's_sign": {"agree": 4, "disagree": 1, "too_close_to_tell": 1}, "on_each_pair's_order": {"agree": 13, "disagree": 0, "too_close_to_tell": 2}, "mean_difference": -15.1, "mean_absolute_difference_as_percent_of_the_mean_size": 89.6, "mean_absolute_difference_in_changes_between_members_as_percent_of_their_mean_size": 28.7}, "LC-ωPBE-D3(BJ) against ωB97M-V": {"on_each_member's_sign": {"agree": 4, "disagree": 0, "too_close_to_tell": 2}, "on_each_pair's_order": {"agree": 14, "disagree": 0, "too_close_to_tell": 1}, "mean_difference": 7.32, "mean_absolute_difference_as_percent_of_the_mean_size": 43.4, "mean_absolute_difference_in_changes_between_members_as_percent_of_their_mean_size": 19.0}, "ωB97M-V in C-PCM against ωB97M-V": {"on_each_member's_sign": {"agree": 4, "disagree": 0, "too_close_to_tell": 2}, "on_each_pair's_order": {"agree": 12, "disagree": 0, "too_close_to_tell": 3}, "mean_difference": -2.1, "mean_absolute_difference_as_percent_of_the_mean_size": 23.9, "mean_absolute_difference_in_changes_between_members_as_percent_of_their_mean_size": 21.5}}}]}